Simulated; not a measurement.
{"formula": "CaY3Si8", "space_group": "P-4m2", "property": "plasma frequency and Fermi velocity", "method": {"name": "r²SCAN", "program": "The DFT code and BoltzTraP2 26.3.1", "known_error": "In our tests on 28 metals, its plasma frequencies missed the measured ones by 13% in the median and were mostly too high, most of all in the magnets Fe and FeSn, at 1.7 and 2.6 times the measured."}, "notes": ["BoltzTraP2 interpolated the bands from 576 irreducible k-points. The sums over the Fermi surface are at 300 K, without spin–orbit coupling. The plasma frequency is Drude's, unscreened. All electrons are taken to have one mean free path λ, which isn't calculated. Correlations that make electrons heavier are left out."], "values": {"plasma_frequency_eV": 4.65, "rms_fermi_velocity_1e5_m_per_s": 6.89, "resistivity_times_mean_free_path_1e-16_ohm_m2": 16.8, "lowest_plasma_frequency_eV": 3.44, "highest_plasma_frequency_eV": 5.15, "resistivity_times_mean_free_path_along_best_axis_1e-16_ohm_m2": 14.0, "resistivity_times_mean_free_path_along_worst_axis_1e-16_ohm_m2": 27.9}, "structure": {"cell": {"a": 4.217, "c": 13.266}, "sites": [["Ca", "1a", 0, 0, 0], ["Y", "1c", 0.5, 0.5, 0.5], ["Y", "2g", 0, 0.5, 0.2504], ["Si", "2e", 0, 0, 0.4139], ["Si", "2f", 0.5, 0.5, 0.0874], ["Si", "2g", 0, 0.5, 0.6631], ["Si", "2g", 0, 0.5, 0.8347]], "relaxed_in": "r²SCAN", "starting_structure": "a guess, made by putting other elements into another crystal's structure, and relaxing or resizing it with learned potentials"}, "ground_state": {"method": "r²SCAN", "program": "dft", "energy_above_hull_meV_per_atom": 66, "magnetic_order": "none"}, "notes_on_the_results": {"notes": ["The plasma frequency is 5.15 eV in the ab plane and 3.44 along c, with a root mean square of 4.65. On their own k-mesh, these sums have 0.34 states per eV and atom at the Fermi level.", "The resistivity times λ is 14.0 × 10⁻¹⁶ Ω m² in the ab plane and 27.9 along c, with a harmonic mean of 16.8."]}, "run_times": {"this_property": ["r²SCAN single point with band energies (12 atoms, 196 k-points, bands at 45 k-points): 17 s on 4 vCPUs (Intel Xeon).", "r²SCAN single point with band energies, 6 runs (12 atoms, 196 k-points): from 5 s (bands at 98 k-points) to 21 s (bands at 576 k-points) on 16 vCPUs, summing to 81 s.", "BoltzTraP2, band interpolation and Boltzmann transport, 4 runs (12 atoms): from 6 s (5 bands, 45 irreducible k-points) to 12 s (6 bands, 576 irreducible k-points) on 4 vCPUs (Intel Xeon), summing to 34 s.", "Together these used 25 vCPU-minutes."]}}